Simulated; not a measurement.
{"material": "P2₁3 PdGa(111) on P6₃/mmc BN(0001)", "family": "metals on semiconductors and insulators", "design": {"substrate": "BN", "film": "PdGa", "fit": 1}, "method": "One abrupt interface between two stoichiometric slabs in vacuum, at 0 K, with the film strained to the substrate. Indices are on the axes of each space group's standard setting. Each crystal was relaxed beforehand in r²SCAN+rVV10 in VASP. The learned potential PET-MAD ranked its faces and endings, and with D3 chose the arrangement, and but for magnetic metals and some other magnets set the film's thinning and inner displacements and each slab's far face, which DFT holds as they are. r²SCAN+rVV10 in our DFT code (PAW, 480 eV, dipole correction) relaxed up to 6 Å on each side of the interface, and the same atoms of each slab alone, for up to three pairs of endings. The values are those of the pair with the highest work of separation less the cost of its two cuts, which is the potential's less what the bare slabs gain in DFT. Band edges are those of the unstrained bulk crystals in HSE06, plus any spin–orbit shift from r²SCAN in VASP, lined up by the atoms' potentials in each slab's middle, and followed to the interface along any field there.", "check_against_measurements": {"summary": "The barriers were compared with published measurements on 249 pairs, whatever face was measured and with a pair's two barriers related by its measured gap, and were 0.45 eV off for electrons and 0.53 for holes (root mean square), with the largest misses on wide gaps. Their differences between two substrates under one metal beat predicting none, though for electrons only narrowly without the gaps of over 5 eV, but those between two metals on one substrate didn't: they were 0.44 eV off against 0.38, though 70% of those measured at 0.2 eV or more had the right sign. The works were compared with those of 62 pairs, mostly from liquid drops on ceramics or glass and then raised by 28% (the median by which the solid metals' calculated surface energies exceed their liquids' measured surface tensions), and were 0.76 J/m² too high on average, most of all on nitrides, SiC and diamond, and their differences were worse than predicting none (1.04 against 0.54 J/m²). The dipole is unchecked. Where two metals' barriers were calculated to differ by 0.65 eV or more, the measured difference was typically a third of that, so a ranking of metals is the calculation's, and may not hold in real contacts. The 25 electron barriers that were calculated at 0.6 eV or less, with 1.5 eV or more for holes, were 0.5 eV too low on average. About a fifth of the library was added after this comparison: most of its magnets, ordered alloys and semimetals, every crystal of over 24 atoms, and those with Pr, Nd or a noble gas. Eleven electron barriers with those metals, seven of them Cr's, were then 0.77 eV off, or 0.43 without Cr on BN, which was 2.2 eV too low. Three more were stopped unfinished.", "properties": {"electron barrier": {"bar": "missed, with an error in a change of substrate of 0.63 eV, against a bar of 0.40 and 1.31 for predicting no change", "least_change_taken_as_resolved": "0.65 eV"}, "hole barrier": {"bar": "missed, with an error in a change of substrate of 0.80 eV, against a bar of 0.40 and 1.71 for predicting no change", "least_change_taken_as_resolved": "0.8 eV"}}, "failed": {"a barrier's change between two metals on one substrate": "an error of 0.44 eV, against a bar of 0.40 and 0.38 for predicting no change", "work of separation": "an error in a change of 1.04 J/m², against a bar of 0.45 and 0.54 for predicting no change"}}, "known_limit": "Against measurements of liquid metals on crystals with a gap, this method's works of separation did worse than predicting no change. They are those of ideal, clean faces, and can be many times the measured ones, above all on diamond, SiC and nitrides.", "warnings": ["Nothing tests how far the two crystals would react in time, or whether this interface could be grown. Other faces, endings or oxygen contents can give very different values."], "substrate": {"formula": "BN", "space_group": "P6_3/mmc", "lattice_lengths_A": [2.502, 2.502, 6.471], "face": "(0001)", "cells_in_the_ending": 1, "outer_planes_before_relaxing": "BN, BN at 3.2 Å", "on_the_relaxed_bare_face": "each element's outermost atom lies at a depth of 0.0 Å for B and 0.0 Å for N", "hse06_gap_eV": 5.52, "r2scan_rvv10_gap_without_spin_orbit_coupling_eV": 4.72, "spin_orbit_coupling_included": false, "bare_ionisation_energy_eV": 6.58, "bare_electron_affinity_eV": 1.07}, "film": {"formula": "PdGa", "space_group": "P2_13", "lattice_lengths_A": [4.889, 4.889, 4.889], "face": "(111)", "cells_in_the_ending": 1, "outer_planes_before_relaxing": "Pd₃, Ga₃ at 0.8 Å, PdGa at 1.8 Å, Pd₃ at 2.8 Å", "on_the_relaxed_bare_face": "each element's outermost atom lies at a depth of 0.0 Å for Pd and 0.6 Å for Ga", "note": "The lattice lengths are the unstrained crystal's, and the bare levels the strained film's.", "bare_work_function_eV": 4.77}, "fit": "1 cell of PdGa(111) on 7 of BN(0001), with [1-10] along [5-4-10], in 38.0 Å² and 124 atoms; the film is strained by −4.3% and −4.3% in the plane and +5.2% along its normal", "values": {"electron_barrier_eV": 2.58, "hole_barrier_eV": 2.94, "work_of_separation_J_per_m2": 0.55, "shortest_distance_across_A": 2.83, "interface_dipole_eV": 1.12}, "standard_errors": {}, "definitions": {"electron_barrier_eV": "The substrate's conduction edge less the Fermi level.", "hole_barrier_eV": "The Fermi level less the substrate's valence edge.", "work_of_separation_J_per_m2": "The energy to part the interface into two relaxed slabs, with the film still strained.", "shortest_distance_across_A": "The shortest distance between an atom of the substrate and one of the film.", "interface_dipole_eV": "How far joining raises the film's levels against the substrate's, from where a common vacuum level puts them."}, "search": ["the learned potential PET-MAD, with D3's dispersion, relaxed 96 placings of 3 pairs of endings, and has a work of separation of 0.50 J/m² for this one", "BN ends, before relaxing and in one cell of its face, in BN, BN at 3.2 Å", "PdGa ends, before relaxing and in one cell of its face, in Pd₃, Ga₃ at 0.8 Å, PdGa at 1.8 Å, Pd₃ at 2.8 Å", "PdGa is chiral, and the search may have laid it in either hand"], "other_endings": ["in the same DFT with PdGa ending in Ga, Pd₃ at 0.9 Å, Ga₃ at 1.8 Å, PdGa at 2.7 Å, which ranks 0.12 J/m² behind: electron barrier 2.51 eV, hole barrier 3.01 eV, dipole +1.12 eV and work of separation 0.40 J/m², with a bare work function of 4.69 eV for PdGa and Ga–N nearest across (its joined cell's furthest atom, of Ga, moved 0.31 Å)", "in the same DFT with PdGa ending in PdGa, Pd₃ at 1.2 Å, Ga₃ at 2.1 Å, PdGa at 3.0 Å, which ranks 0.13 J/m² behind: electron barrier 2.39 eV, hole barrier 3.13 eV, dipole +0.97 eV and work of separation 0.47 J/m², with a bare work function of 4.42 eV for PdGa and Pd–B nearest across (its joined cell's furthest atom, of Pd, moved 0.26 Å)"], "bonding": "shortest distance across 2.83 Å (Pd–N, the film's atom first); contacts within 1.17 times their covalent radii and 0.7 Å of both atoms' shortest: none", "structure": {"cell_A": [[-1.251, 6.501, 0.0], [-5.005, -4.334, 0.0], [0.0, 0.0, 46.08]], "symbols": "B N B N B N B N B N B N B N B N B N B N B N B N B N B N B N B N B N B N B N B N B N B N B N B N B N B N B N B N B N B N B N B N B N B N B N B N B N B N B N B N B N B N Ga Pd Ga Ga Ga Pd Pd Pd Ga Pd Ga Ga Ga Pd Pd Pd Ga Pd Ga Ga Ga Pd Pd Pd Ga Pd Ga Ga Ga Pd Pd Pd Ga Pd Ga Ga Ga Pd Pd Pd", "substrate_atoms": 84, "positions_from_the_learned_potential_A": [[-3.74, -0.72, 6.52], [-2.49, -1.44, 6.52], [-2.51, -1.45, 9.84], [-3.76, -0.73, 9.84], [-3.75, -0.72, 13.21], [-2.5, -1.44, 13.21], [-2.5, -1.44, 16.45], [-3.75, -0.72, 16.45], [-3.75, -0.72, 19.79], [-2.5, -1.44, 19.79], [-2.51, -1.44, 23.04], [-3.76, -0.72, 23.04], [-4.99, 1.44, 6.52], [-3.74, 0.72, 6.52], [-3.76, 0.71, 9.84], [-5.01, 1.44, 9.84], [-5.0, 1.44, 13.21], [-3.75, 0.72, 13.21], [-3.75, 0.72, 16.45], [-5.0, 1.44, 16.45], [-5.0, 1.45, 19.79], [-3.75, 0.73, 19.79], [-3.77, 0.72, 23.09], [-5.01, 1.45, 23.06], [-2.49, 1.44, 6.52], [-1.23, 0.72, 6.52], [-1.26, 0.71, 9.84], [-2.51, 1.44, 9.84], [-2.5, 1.44, 13.21], [-1.25, 0.72, 13.21], [-1.25, 0.72, 16.45], [-2.5, 1.44, 16.45], [-2.5, 1.45, 19.79], [-1.25, 0.73, 19.79], [-1.26, 0.72, 23.13], [-2.52, 1.45, 23.15], [-3.74, 3.61, 6.52], [-2.49, 2.89, 6.52], [-2.51, 2.88, 9.84], [-3.76, 3.6, 9.84], [-3.75, 3.61, 13.21], [-2.5, 2.89, 13.21], [-2.5, 2.89, 16.45], [-3.75, 3.61, 16.45], [-3.75, 3.62, 19.79], [-2.5, 2.89, 19.79], [-2.52, 2.9, 23.13], [-3.76, 3.62, 23.04], [-4.99, -2.89, 6.52], [-4.99, 2.89, 6.52], [-5.01, 2.88, 9.84], [-5.01, -2.9, 9.84], [-5.0, -2.89, 13.21], [-5.0, 2.89, 13.21], [-5.0, 2.89, 16.45], [-5.0, -2.89, 16.45], [-5.0, -2.88, 19.79], [-5.0, 2.89, 19.79], [-5.01, 2.89, 23.09], [-5.01, -2.89, 23.15], [-1.23, 3.61, 6.52], [-4.99, -1.44, 6.52], [-5.01, -1.45, 9.84], [-1.26, 3.6, 9.84], [-1.25, 3.61, 13.21], [-5.0, -1.44, 13.21], [-5.0, -1.44, 16.45], [-1.25, 3.61, 16.45], [-1.25, 3.62, 19.79], [-5.0, -1.44, 19.79], [-5.01, -1.44, 23.13], [-1.26, 3.62, 23.15], [-1.23, -0.72, 6.52], [-1.23, 5.06, 6.52], [-1.26, 5.05, 9.84], [-1.26, -0.73, 9.84], [-1.25, -0.72, 13.21], [-1.25, 5.06, 13.21], [-1.25, 5.06, 16.45], [-1.25, -0.72, 16.45], [-1.25, -0.72, 19.79], [-1.25, 5.06, 19.79], [-1.26, 5.07, 23.09], [-1.26, -0.72, 23.04], [-2.48, -1.44, 39.56], [-1.23, 2.17, 38.9], [-4.9, -0.13, 38.44], [-0.13, 0.0, 38.44], [-3.65, 2.31, 38.44], [-2.63, 0.2, 37.39], [-2.24, 4.37, 37.39], [-3.83, -2.39, 37.39], [-1.23, 2.17, 36.42], [-4.98, 1.45, 36.13], [-3.65, 3.42, 35.39], [-3.93, -0.69, 35.39], [-1.1, -0.55, 35.39], [-1.36, 3.82, 34.43], [-4.73, -2.87, 34.42], [-2.59, 1.23, 34.42], [-4.98, 1.45, 33.5], [-2.48, -1.44, 33.21], [-1.15, 0.54, 32.42], [-2.68, 2.92, 32.42], [-4.85, -1.28, 32.42], [-5.13, 3.1, 31.49], [-3.47, 0.75, 31.49], [-1.33, 4.83, 31.49], [-2.48, -1.44, 30.56], [-1.22, 2.17, 30.3], [-4.9, -0.18, 29.45], [-0.17, 0.03, 29.45], [-3.61, 2.33, 29.45], [-2.58, 0.19, 28.56], [-2.25, 4.34, 28.56], [-3.84, -2.35, 28.56], [-1.23, 2.17, 27.67], [-4.97, 1.45, 27.38], [-3.69, 3.44, 26.46], [-3.89, -0.66, 26.46], [-1.08, -0.6, 26.46], [-1.31, 3.79, 25.75], [-4.78, -2.89, 25.75], [-2.58, 1.29, 25.75]], "relaxed_positions_A": [[-3.74, -0.72, 6.52], [-2.49, -1.44, 6.52], [-2.51, -1.45, 9.84], [-3.76, -0.73, 9.84], [-3.75, -0.72, 13.21], [-2.5, -1.44, 13.21], [-2.5, -1.44, 16.45], [-3.75, -0.72, 16.45], [-3.75, -0.72, 19.72], [-2.5, -1.44, 19.72], [-2.5, -1.44, 22.95], [-3.75, -0.72, 22.94], [-4.99, 1.44, 6.52], [-3.74, 0.72, 6.52], [-3.76, 0.71, 9.84], [-5.01, 1.44, 9.84], [-5.0, 1.44, 13.21], [-3.75, 0.72, 13.21], [-3.75, 0.72, 16.45], [-5.0, 1.44, 16.45], [-5.0, 1.45, 19.72], [-3.75, 0.73, 19.72], [-3.76, 0.72, 22.98], [-5.0, 1.45, 22.95], [-2.49, 1.44, 6.52], [-1.23, 0.72, 6.52], [-1.26, 0.71, 9.84], [-2.51, 1.44, 9.84], [-2.5, 1.44, 13.21], [-1.25, 0.72, 13.21], [-1.25, 0.72, 16.45], [-2.5, 1.44, 16.45], [-2.5, 1.45, 19.72], [-1.25, 0.73, 19.72], [-1.25, 0.72, 23.01], [-2.5, 1.45, 23.02], [-3.74, 3.61, 6.52], [-2.49, 2.89, 6.52], [-2.51, 2.88, 9.84], [-3.76, 3.6, 9.84], [-3.75, 3.61, 13.21], [-2.5, 2.89, 13.21], [-2.5, 2.89, 16.45], [-3.75, 3.61, 16.45], [-3.75, 3.62, 19.72], [-2.5, 2.89, 19.72], [-2.51, 2.9, 23.01], [-3.75, 3.62, 22.94], [-4.99, -2.89, 6.52], [-4.99, 2.89, 6.52], [-5.01, 2.88, 9.84], [-5.01, -2.9, 9.84], [-5.0, -2.89, 13.21], [-5.0, 2.89, 13.21], [-5.0, 2.89, 16.45], [-5.0, -2.89, 16.45], [-5.0, -2.88, 19.72], [-5.0, 2.89, 19.72], [-5.0, 2.89, 22.98], [-5.0, -2.89, 23.02], [-1.23, 3.61, 6.52], [-4.99, -1.44, 6.52], [-5.01, -1.45, 9.84], [-1.26, 3.6, 9.84], [-1.25, 3.61, 13.21], [-5.0, -1.44, 13.21], [-5.0, -1.44, 16.45], [-1.25, 3.61, 16.45], [-1.25, 3.62, 19.72], [-5.0, -1.44, 19.72], [-5.0, -1.44, 23.01], [-1.25, 3.62, 23.02], [-1.23, -0.72, 6.52], [-1.23, 5.06, 6.52], [-1.26, 5.05, 9.84], [-1.26, -0.73, 9.84], [-1.25, -0.72, 13.21], [-1.25, 5.06, 13.21], [-1.25, 5.06, 16.45], [-1.25, -0.72, 16.45], [-1.25, -0.72, 19.72], [-1.25, 5.06, 19.72], [-1.25, 5.07, 22.98], [-1.25, -0.72, 22.94], [-2.49, -1.44, 39.69], [-1.24, 2.17, 39.03], [-4.91, -0.13, 38.57], [-0.14, 0.01, 38.57], [-3.66, 2.31, 38.58], [-2.64, 0.2, 37.52], [-2.24, 4.37, 37.52], [-3.84, -2.39, 37.52], [-1.24, 2.17, 36.55], [-4.99, 1.45, 36.27], [-3.66, 3.43, 35.53], [-3.94, -0.69, 35.52], [-1.11, -0.55, 35.52], [-1.37, 3.83, 34.56], [-4.74, -2.87, 34.56], [-2.6, 1.23, 34.56], [-4.99, 1.45, 33.63], [-2.48, -1.44, 33.34], [-1.16, 0.54, 32.56], [-2.69, 2.93, 32.56], [-4.86, -1.28, 32.56], [-5.14, 3.1, 31.62], [-3.48, 0.76, 31.62], [-1.34, 4.83, 31.62], [-2.48, -1.44, 30.69], [-1.22, 2.17, 30.37], [-4.91, -0.18, 29.58], [-0.17, 0.03, 29.58], [-3.6, 2.32, 29.58], [-2.61, 0.18, 28.68], [-2.26, 4.36, 28.68], [-3.82, -2.37, 28.68], [-1.22, 2.17, 27.77], [-4.98, 1.45, 27.45], [-3.69, 3.44, 26.54], [-3.91, -0.67, 26.54], [-1.11, -0.59, 26.54], [-1.32, 3.8, 25.85], [-4.79, -2.9, 25.85], [-2.59, 1.28, 25.86]], "largest_force_eV_per_A": 0.011}, "run_times": ["structure search with the learned potential PET-MAD and D3 (124 atoms): 631 s on 16 vCPUs (AMD EPYC).", "r²SCAN+rVV10 potentials and edges of a bulk crystal in our DFT code (4 atoms): 3 s on 16 vCPUs (AMD EPYC).", "HSE06 band edges of a bulk crystal in our DFT code (4 atoms): 4 s on 16 vCPUs (AMD EPYC).", "r²SCAN+rVV10 relaxation of a slab in our DFT code, 7 runs (40 to 124 atoms): 30 to 1,106 s each on 16 vCPUs (AMD EPYC, Intel Xeon).", "r²SCAN+rVV10 single point of a slab in our DFT code, 7 runs (40 to 124 atoms): 78 to 512 s each on 16 vCPUs (Intel Xeon)."]}